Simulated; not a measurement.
{"formula": "Cu2MnCr3S8", "space_group": "Pmna", "property": "orbital make-up of the electronic states", "method": {"name": "r²SCAN, with Löwdin's projections of the states", "program": "our DFT code", "known_error": "In our tests on 61 crystals, our DFT code and VASP agreed within 0.05 eV on a centre and 1 point on a share nine times in ten, but another choice of orbitals often changes a share by 10 to 60% of itself, and typically moves a centre by 0.1 eV, or by 0.3 for an early metal's d and 0.7 for a metal's p."}, "notes": ["Our DFT code projects the states on free atoms' orbitals, made orthogonal by Löwdin's method, and our own script averages over energy, so counts and shares are approximate.", "A shell's centre is the mean energy of the middle 80% of its filled states, over all its element's atoms, and its marks are the means around their 10% and 90% points. Its count includes its share of the bonds, so a formally empty shell has one too.", "Energies are from the Fermi level, and states are counted down to −12 eV, or −17 for Cr 3d and S 3p. A shell may have gaps between its marks, so its centre is a mean and needn't be a level. Weight in a distant band can pull a mark far out, and the centre too.", "Densities of states are of both spins, and are converged to about 5%, except beside narrow peaks and in dips. Those at the Fermi level are averaged over about 0.1 eV, so beside a steep edge they take in its tail.", "The rest of the states lies in shells that aren't named, such as most elements' outer s, or in no orbital, as between the atoms. Most metals' empty p shells aren't projected on, so their neighbours' counts and shares take in part of that weight.", "The remaining notes are on the crystal's structure and ground state.", "Without a U, r²SCAN can turn an insulating sulfide or selenide with moments into a metal, as r²SCAN did GaV₄S₈ in our tests, though most such metals had no gap in HSE06 either.", "r²SCAN can give a metal moments that are too large, or that the real one lacks, and can choose the wrong order."], "structure": {"cell": {"a": 6.95, "b": 6.964, "c": 9.841}, "sites": [["Cu", "4h", 0, 0.2489, 0.3733], ["Mn", "2a", 0, 0, 0], ["Cr", "2d", 0, 0.5, 0], ["Cr", "4g", 0.25, 0.7504, 0.25], ["S", "4h", 0, 0.014, 0.7601], ["S", "4h", 0, 0.484, 0.7569], ["S", "8i", 0.2347, 0.2477, 0.993]], "relaxed_in": "r²SCAN", "starting_structure": "a guess, made by putting other elements into another crystal's structure, and relaxing or resizing it with learned potentials"}, "values": {"filled_shells": {"Cu 3d": {"electrons_per_atom": 9.6, "centre_eV": -2.31, "lower_mark_eV": -4.1, "upper_mark_eV": -1.0}, "Mn 3d": {"electrons_per_atom": 5.3, "centre_eV": -3.64, "lower_mark_eV": -5.2, "upper_mark_eV": -1.8}, "Cr 3d": {"electrons_per_atom": 4.7, "centre_eV": -2.34, "lower_mark_eV": -5.8, "upper_mark_eV": -0.8}, "S 3p": {"electrons_per_atom": 4.7, "centre_eV": -3.5, "lower_mark_eV": -5.6, "upper_mark_eV": -1.1}}, "states_at_the_fermi_level_per_eV_per_atom": 0.33, "mean_states_per_eV_per_atom_in_ranges_from_the_fermi_level": {"−1.5 to 0 eV": 0.77, "−0.3 to 0 eV": 0.34, "0 to 0.3 eV": 0.22, "0 to 1.5 eV": 0.25}, "shares_at_the_fermi_level_percent": {"S 3p": 59, "Cr 3d": 19, "Cu 3d": 18, "Mn 3d": 1, "the rest": 4}, "states_at_the_fermi_level_per_eV_per_atom_of_its_element": {"Cu 3d": 0.42, "Mn 3d": 0.069, "Cr 3d": 0.29, "S 3p": 0.34}}, "ground_state": {"method": "r²SCAN", "program": "our DFT code", "energy_above_hull_meV_per_atom": 0, "magnetic_order": "ferromagnetic"}, "notes_on_the_results": {"notes": ["Within 1.5 eV of the Fermi level the density of states, per eV and atom and averaged over about 0.1 eV, is highest (1.28) at −1.15 eV. Within 1.5 eV of the Fermi level it is lowest (0.033) at +0.45 eV."]}, "run_times": {"this_property": ["Our DFT code, r²SCAN single point with density of states (28 atoms, 100 k-points, 700-point k-mesh for the density of states, spin-polarised): 3.1 min on 16 vCPUs (AMD EPYC)."]}}